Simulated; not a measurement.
{"formula": "FrRbTeF6", "space_group": "P3", "property": "Bader charges", "method": {"name": "r²SCAN, with Bader's analysis of the density", "program": "our DFT code", "known_error": "In our tests on over 100 crystals, our DFT code's and VASP's mean charges of an element differed by 0.01 e in the median, and by about 0.3 e at most, in perchlorates, where our DFT code's match a calculation with all the electrons."}, "notes": ["A Bader charge is not an oxidation state: in a salt it's usually smaller, and in an alloy it also counts how the atoms share the space.", "Our own script averages the atoms' charges, and gives any maximum of the density on a bond between two like atoms of a non-metal or metalloid to those atoms.", "The values leave out spin–orbit coupling.", "The remaining notes are on the crystal's structure and ground state.", "Nearly all the compounds of Fr from which the hull is built are copies of like elements' compounds, so a missing competing phase is likelier than usual.", "The gap of a halide in r²SCAN is typically 25 to 35% too narrow, by our tests.", "With spin–orbit coupling a gap in r²SCAN is usually too narrow, so it needn't be nearer the real one than the gap without."], "values": {"mean_charges_e": {"Fr": 0.95, "Rb": 0.92, "Te": 2.74, "F": -0.77}, "mean_basin_volumes_Å3": {"Fr": 39.2, "Rb": 26.1, "Te": 14.2, "F": 15.6}}, "structure": {"cell": {"a": 6.701, "c": 4.442}, "sites": [["Fr", "1a", 0, 0, 0], ["Rb", "1b", "1/3", "2/3", 0.3968], ["Te", "1c", "2/3", "1/3", 0.7672], ["F", "3d", 0.0223, 0.4686, 0.8937], ["F", "3d", 0.4113, 0.2364, 0.4774]], "relaxed_in": "r²SCAN", "starting_structure": "a guess, made by putting other elements into another crystal's structure, with its cell estimated from like compounds, by learned potentials and a fit to DFT's volumes"}, "ground_state": {"method": "r²SCAN", "program": "our DFT code", "energy_above_hull_meV_per_atom": 3, "magnetic_order": "none"}, "run_times": {"this_property": ["Our DFT code, r²SCAN single point with Bader charges (9 atoms, 243 k-points): 16 s on 4 vCPUs (AMD EPYC)."]}}